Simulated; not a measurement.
{"formula": "LaRuRhB2", "space_group": "F222", "property": "orbital make-up of the electronic states", "method": {"name": "r²SCAN, with Löwdin's projections of the states", "program": "our DFT code", "known_error": "In our tests on 61 crystals, our DFT code and VASP agreed within 0.05 eV on a centre and 1 point on a share nine times in ten, but another choice of orbitals often changes a share by 10 to 60% of itself, and typically moves a centre by 0.1 eV, or by 0.3 for an early metal's d and 0.7 for a metal's p."}, "notes": ["Our DFT code projects the states on free atoms' orbitals, made orthogonal by Löwdin's method, and our own script averages over energy, so counts and shares are approximate.", "A shell's centre is the mean energy of the middle 80% of its filled states, over all its element's atoms, and its marks are the means around their 10% and 90% points. Its count includes its share of the bonds, so a formally empty shell has one too.", "Energies are from the Fermi level, and states are counted down to −12 eV, or −17 for La 5d and B 2p. A shell may have gaps between its marks, so its centre is a mean and needn't be a level. Weight in a distant band can pull a mark far out, and the centre too.", "Densities of states are of both spins, and are converged to about 5%, except beside narrow peaks and in dips. Those at the Fermi level are averaged over about 0.1 eV, so beside a steep edge they take in its tail.", "The rest of the states lies in shells that aren't named, such as most elements' outer s, or in no orbital, as between the atoms. Most metals' empty p shells aren't projected on, so their neighbours' counts and shares take in part of that weight.", "The d shell of La is wide enough to take in part of the neighbours' states, so its weight in the filled states and at the Fermi level can be too high.", "The f shell of La is empty in the free atom, so its count is mixed in from other states, and its weight in the filled states and at the Fermi level depends much on the projection."], "values": {"filled_shells": {"La 5d": {"electrons_per_atom": 1.9, "centre_eV": -3.07, "lower_mark_eV": -7.4, "upper_mark_eV": -0.6}, "La 4f": {"electrons_per_atom": 0.2, "centre_eV": -2.19, "lower_mark_eV": -5.4, "upper_mark_eV": -0.5}, "Ru 4d": {"electrons_per_atom": 7.2, "centre_eV": -3.04, "lower_mark_eV": -6.1, "upper_mark_eV": -1.2}, "Rh 4d": {"electrons_per_atom": 8.1, "centre_eV": -3.4, "lower_mark_eV": -6.0, "upper_mark_eV": -1.6}, "B 2p": {"electrons_per_atom": 2.3, "centre_eV": -3.54, "lower_mark_eV": -5.4, "upper_mark_eV": -1.1}}, "states_at_the_fermi_level_per_eV_per_atom": 0.25, "mean_states_per_eV_per_atom_in_ranges_from_the_fermi_level": {"−1.5 to 0 eV": 0.44, "−0.3 to 0 eV": 0.26, "0 to 0.3 eV": 0.25, "0 to 1.5 eV": 0.45}, "shares_at_the_fermi_level_percent": {"La 5d": 27, "B 2p": 23, "Ru 4d": 21, "Rh 4d": 16, "La 4f": 4, "the rest": 9}, "states_at_the_fermi_level_per_eV_per_atom_of_its_element": {"La 5d": 0.33, "La 4f": 0.051, "Ru 4d": 0.26, "Rh 4d": 0.2, "B 2p": 0.14}}, "structure": {"cell": {"a": 6.305, "b": 9.234, "c": 10.392}, "sites": [["La", "4a", 0, 0, 0], ["La", "4c", 0.25, 0.25, 0.25], ["Ru", "8g", 0, 0, 0.365], ["Rh", "8h", 0.25, 0.25, 0.6169], ["B", "8f", 0, 0.3299, 0], ["B", "8i", 0.25, 0.5679, 0.25]], "relaxed_in": "r²SCAN", "starting_structure": "a guess, made by putting other elements into another crystal's structure, and relaxing or resizing it with learned potentials"}, "ground_state": {"method": "r²SCAN", "program": "our DFT code", "energy_above_hull_meV_per_atom": 0, "magnetic_order": "none"}, "notes_on_the_results": {"notes": ["Within 1.5 eV of the Fermi level the density of states, per eV and atom and averaged over about 0.1 eV, is highest (0.93) at −1.45 eV. Within 1.5 eV of the Fermi level it is lowest (0.24) at −0.40 eV."]}, "run_times": {"this_property": ["Our DFT code, r²SCAN single point with density of states (10 atoms, 8×8×8 k-mesh, 14×14×14 k-mesh for the density of states): 47 s on 16 vCPUs (AMD EPYC)."]}}